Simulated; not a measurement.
{"material": "C2/m MgV₂O₆(001) on P-3m1 HfSe₂(0001)", "family": "junctions of semiconductors and insulators", "design": {"substrate": "HfSe2", "film": "MgV2O6", "fit": 1}, "method": "One abrupt interface between two stoichiometric slabs in vacuum, at 0 K, with the film strained to the substrate. Indices are on the axes of each space group's standard setting. Each crystal was relaxed beforehand in r²SCAN+rVV10 in VASP. The learned potential PET-MAD ranked its faces and endings, and with D3 chose the arrangement, and but for magnetic metals and some other magnets set the film's thinning and inner displacements and each slab's far face, which DFT holds as they are. r²SCAN+rVV10 in our DFT code (PAW, 480 eV, dipole correction) relaxed up to 6 Å on each side of the interface, and the same atoms of each slab alone, for up to three pairs of endings. The values are those of the pair with the highest work of separation less the cost of its two cuts, which is the potential's less what the bare slabs gain in DFT. Band edges are those of the unstrained bulk crystals in HSE06, plus any spin–orbit shift from r²SCAN in VASP, lined up by the atoms' potentials in each slab's middle, and followed to the interface along any field there.", "check_against_measurements": {"summary": "The valence offsets were compared with published measurements on 103 pairs, whatever face was measured, and the conduction offsets on 40, many of them derived from measured gaps. They were 0.91 and 0.93 eV off (root mean square). Half of the valence offsets were within 0.38 eV, but 19 missed by over 1 eV, and the worst by 3.9 eV. Sorted afterwards, those with a face that is said to be made neutral by a partly filled plane, or with a warning of a field, did no better than predicting no change, and those with a gap of over 6 eV were about 1.2 eV off. The work and the dipole are unchecked. About a fifth of the library was added after this comparison: most of its magnets, ordered alloys and semimetals, every crystal of over 24 atoms, and those with Pr, Nd or a noble gas.", "properties": {"valence offset": {"bar": "missed, with a mean error in a change of 0.92 eV, against a bar of 0.35 and 1.76 for predicting no change", "least_change_taken_as_resolved": "0.95 eV"}, "conduction offset": {"bar": "missed, with a mean error in a change of 0.70 eV, against a bar of 0.35 and 1.42 for predicting no change", "least_change_taken_as_resolved": "0.95 eV"}}}, "known_limit": "Our DFT code often warns that a k-mesh, which is shifted off Γ, lacks the crystal's symmetry. For 107 bulk crystals with that warning, the HSE06 gaps were within 0.1 eV of VASP's. Its effect on the slabs is untested.", "warnings": ["Nothing tests how far the two crystals would react in time, or whether this interface could be grown. Other faces, endings or oxygen contents can give very different values."], "substrate": {"formula": "HfSe2", "space_group": "P-3m1", "lattice_lengths_A": [3.755, 3.755, 6.19], "face": "(0001)", "cells_in_the_ending": 1, "outer_planes_before_relaxing": "Se, Hf at 1.6 Å", "on_the_relaxed_bare_face": "each element's outermost atom lies at a depth of 0.0 Å for Se and 1.5 Å for Hf", "hse06_gap_eV": 1.0, "r2scan_rvv10_gap_without_spin_orbit_coupling_eV": 0.78, "spin_orbit_coupling_included": true, "bare_ionisation_energy_eV": 5.87, "bare_electron_affinity_eV": 4.87}, "film": {"formula": "MgV2O6", "space_group": "C2/m", "lattice_lengths_A": [9.242, 3.469, 6.634], "face": "(001)", "cells_in_the_ending": 1, "outer_planes_before_relaxing": "O, V at 0.5 Å, O at 0.9 Å, O at 2.0 Å", "on_the_relaxed_bare_face": "each element's outermost atom lies at a depth of 0.0 Å for O, 0.6 Å for V and 2.8 Å for Mg", "note": "The lattice lengths are the unstrained crystal's, and the bare levels the strained film's.", "hse06_gap_eV": 3.98, "r2scan_rvv10_gap_without_spin_orbit_coupling_eV": 2.85, "spin_orbit_coupling_included": false, "bare_ionisation_energy_eV": 8.0, "bare_electron_affinity_eV": 4.02}, "fit": "6 cells of MgV₂O₆(001) on 8 of HfSe₂(0001), with [1-50] along [5-4-10], in 97.7 Å² and 258 atoms; the film is strained by +1.5% and +0.1% in the plane and −0.6% along its normal", "values": {"valence_offset_eV": -1.81, "conduction_offset_eV": 1.17, "work_of_separation_J_per_m2": 0.28, "shortest_distance_across_A": 3.08, "interface_dipole_eV": 0.32, "alignment": "straddling (type I), with the lower conduction edge in HfSe₂ and the higher valence edge in HfSe₂"}, "standard_errors": {}, "definitions": {"valence_offset_eV": "The film's valence edge less the substrate's.", "conduction_offset_eV": "The film's conduction edge less the substrate's.", "work_of_separation_J_per_m2": "The energy to part the interface into two relaxed slabs, with the film still strained.", "shortest_distance_across_A": "The shortest distance between an atom of the substrate and one of the film.", "interface_dipole_eV": "How far joining raises the film's levels against the substrate's, from where a common vacuum level puts them."}, "search": ["the learned potential PET-MAD, with D3's dispersion, relaxed 32 placings, and has a work of separation of 0.31 J/m² for this one", "HfSe₂ ends, before relaxing and in one cell of its face, in Se, Hf at 1.6 Å", "MgV₂O₆ ends, before relaxing and in one cell of its face, in O, V at 0.5 Å, O at 0.9 Å, O at 2.0 Å"], "other_endings": [], "bonding": "shortest distance across 3.08 Å (O–Se, the film's atom first); contacts within 1.17 times their covalent radii and 0.7 Å of both atoms' shortest: none", "structure": {"cell_A": [[-1.877, 9.755, 0.0], [-9.387, -3.252, 0.0], [0.0, 0.0, 56.0]], "symbols": "Se Hf Se Se Hf Se Se Hf Se Se Hf Se Se Hf Se Se Hf Se Se Hf Se Se Hf Se Se Hf Se Se Hf Se Se Hf Se Se Hf Se Se Hf Se Se Hf Se Se Hf Se Se Hf Se Se Hf Se Se Hf Se Se Hf Se Se Hf Se Se Hf Se Se Hf Se Se Hf Se Se Hf Se Se Hf Se Se Hf Se Se Hf Se Se Hf Se Se Hf Se Se Hf Se Se Hf Se Se Hf Se O V O O Mg O O V O O V O O Mg O O V O O V O O Mg O O V O O V O O Mg O O V O O V O O Mg O O V O O V O O Mg O O V O O V O O Mg O O V O O V O O Mg O O V O O V O O Mg O O V O O V O O Mg O O V O O V O O Mg O O V O O V O O Mg O O V O O V O O Mg O O V O O V O O Mg O O V O O V O O Mg O O V O O V O O Mg O O V O O V O O Mg O O V O O V O O Mg O O V O", "substrate_atoms": 96, "positions_from_the_learned_potential_A": [[-5.63, 1.08, 7.04], [-7.51, -0.01, 8.59], [-7.51, 2.17, 10.14], [-5.63, 1.08, 13.25], [-7.51, -0.0, 14.8], [-7.51, 2.17, 16.36], [-5.63, 1.08, 19.44], [-7.51, -0.0, 20.99], [-7.51, 2.17, 22.55], [-5.62, 1.1, 25.67], [-7.49, 0.0, 27.21], [-7.52, 2.18, 28.76], [-7.51, 4.33, 7.04], [-9.39, 3.25, 8.59], [-9.39, 5.42, 10.14], [-7.51, 4.34, 13.25], [-9.39, 3.25, 14.8], [-9.39, 5.42, 16.36], [-7.51, 4.34, 19.44], [-9.39, 3.25, 20.99], [-9.39, 5.42, 22.55], [-7.48, 4.35, 25.67], [-9.37, 3.25, 27.18], [-9.4, 5.42, 28.74], [-1.88, 1.08, 7.04], [-3.76, -0.01, 8.59], [-3.76, 2.17, 10.14], [-1.88, 1.08, 13.25], [-3.75, -0.0, 14.8], [-3.75, 2.17, 16.36], [-1.88, 1.08, 19.44], [-3.75, -0.0, 20.99], [-3.75, 2.17, 22.55], [-1.88, 1.08, 25.63], [-3.75, 0.01, 27.22], [-3.72, 2.18, 28.77], [-3.76, 4.33, 7.04], [-5.64, 3.25, 8.59], [-5.63, 5.42, 10.14], [-3.75, 4.34, 13.25], [-5.63, 3.25, 14.8], [-5.63, 5.42, 16.36], [-3.75, 4.34, 19.44], [-5.63, 3.25, 20.99], [-5.63, 5.42, 22.55], [-3.76, 4.34, 25.65], [-5.61, 3.26, 27.24], [-5.61, 5.44, 28.79], [-5.63, 7.59, 7.04], [-7.51, 6.5, 8.59], [-5.63, -1.08, 10.14], [-5.63, 7.59, 13.25], [-7.51, 6.5, 14.8], [-5.63, -1.08, 16.36], [-5.63, 7.59, 19.44], [-7.51, 6.5, 20.99], [-5.63, -1.08, 22.55], [-5.64, 7.6, 25.66], [-7.49, 6.51, 27.23], [-5.63, -1.07, 28.78], [-7.51, -2.17, 7.04], [-1.88, 9.75, 8.59], [-9.39, -1.08, 10.14], [-7.51, -2.17, 13.25], [0.0, 0.0, 14.8], [-9.39, -1.08, 16.36], [-7.51, -2.17, 19.44], [0.0, 0.0, 20.99], [-9.39, -1.08, 22.55], [-7.48, -2.16, 25.66], [-11.26, 6.5, 27.16], [-9.39, -1.1, 28.73], [-9.39, 1.08, 7.04], [-1.88, 3.25, 8.59], [-1.88, 5.42, 10.14], [-9.39, 1.08, 13.25], [-1.88, 3.25, 14.8], [-1.88, 5.42, 16.36], [-9.39, 1.08, 19.44], [-1.88, 3.25, 20.99], [-1.88, 5.42, 22.55], [-9.36, 1.08, 25.64], [-1.88, 3.25, 27.17], [-1.86, 5.41, 28.72], [-1.88, 7.59, 7.04], [-3.76, 6.5, 8.59], [-3.76, 8.67, 10.14], [-1.88, 7.59, 13.25], [-3.75, 6.5, 14.8], [-3.75, 8.67, 16.36], [-1.88, 7.59, 19.44], [-3.75, 6.5, 20.99], [-3.75, 8.67, 22.55], [-1.87, 7.58, 25.63], [-3.76, 6.51, 27.19], [-3.72, 8.67, 28.73], [-7.18, 0.64, 48.96], [-8.09, 2.14, 48.32], [-6.89, 3.12, 47.84], [-8.81, 1.54, 46.94], [-6.02, 3.85, 46.17], [-5.81, 1.77, 45.47], [-7.71, 0.21, 44.45], [-6.46, 1.24, 44.04], [-7.35, 2.76, 43.5], [-5.14, 2.32, 42.75], [-6.03, 3.84, 42.23], [-7.27, 0.54, 41.83], [-6.68, 3.32, 40.78], [-6.46, 1.23, 40.11], [-8.43, 1.85, 39.44], [-5.66, 1.91, 38.39], [-4.4, 2.95, 37.99], [-7.78, 0.14, 37.46], [-7.76, 2.41, 36.71], [-6.46, 1.22, 36.18], [-5.22, 2.25, 35.77], [-7.12, 0.69, 34.74], [-6.91, -1.42, 34.04], [-6.3, 3.59, 33.3], [-8.23, 2.03, 32.37], [-7.02, 3.01, 31.9], [-5.71, 1.8, 31.29], [-2.48, 2.26, 48.96], [-3.4, 3.76, 48.32], [-2.2, 4.74, 47.84], [-4.12, 3.17, 46.94], [-1.33, 5.48, 46.17], [-1.12, 3.4, 45.47], [-3.01, 1.83, 44.45], [-1.77, 2.87, 44.04], [-2.66, 4.38, 43.5], [-9.83, 0.69, 42.75], [-1.33, 5.47, 42.23], [-2.57, 2.17, 41.83], [-1.99, 4.94, 40.78], [-1.77, 2.85, 40.11], [-3.74, 3.47, 39.44], [-0.97, 3.54, 38.39], [-9.09, 1.32, 37.99], [-3.09, 1.76, 37.46], [-3.07, 4.03, 36.71], [-1.77, 2.85, 36.18], [-9.91, 0.63, 35.77], [-2.41, 2.32, 34.74], [-2.21, 0.23, 34.03], [-1.63, 5.26, 33.31], [-3.54, 3.68, 32.37], [-2.34, 4.67, 31.91], [-1.06, 3.49, 31.31], [-9.37, 3.34, 48.96], [-10.28, 4.85, 48.32], [-9.08, 5.83, 47.84], [-1.62, 7.51, 46.94], [-8.21, 6.56, 46.17], [-8.0, 4.48, 45.47], [-9.9, 2.92, 44.45], [-8.65, 3.95, 44.04], [-9.54, 5.47, 43.5], [-7.33, 5.03, 42.75], [-8.22, 6.55, 42.23], [-9.46, 3.25, 41.83], [-8.87, 6.03, 40.78], [-8.65, 3.94, 40.11], [-10.62, 4.56, 39.44], [-7.85, 4.62, 38.39], [-6.59, 5.66, 37.99], [-9.97, 2.85, 37.46], [-9.95, 5.12, 36.71], [-8.66, 3.92, 36.18], [-7.41, 4.96, 35.77], [-9.3, 3.4, 34.74], [-9.1, 1.31, 34.04], [-8.5, 6.3, 33.29], [-10.41, 4.74, 32.35], [-9.2, 5.72, 31.88], [-7.88, 4.51, 31.29], [-4.67, 4.97, 48.96], [-5.59, 6.47, 48.32], [-4.39, 7.45, 47.84], [-6.31, 5.88, 46.94], [-3.52, 8.19, 46.17], [-3.31, 6.11, 45.47], [-5.2, 4.54, 44.45], [-3.96, 5.58, 44.04], [-4.85, 7.09, 43.5], [-2.64, 6.65, 42.75], [-3.52, 8.18, 42.23], [-4.76, 4.88, 41.83], [-4.18, 7.65, 40.78], [-3.96, 5.56, 40.11], [-5.93, 6.18, 39.44], [-3.16, 6.25, 38.39], [-1.89, 7.28, 37.99], [-5.28, 4.47, 37.46], [-5.26, 6.74, 36.71], [-3.96, 5.56, 36.18], [-2.71, 6.59, 35.77], [-4.61, 5.02, 34.74], [-4.4, 2.93, 34.04], [-3.81, 7.97, 33.32], [-5.74, 6.39, 32.4], [-4.53, 7.37, 31.93], [-3.27, 6.2, 31.31], [-2.17, 9.31, 48.96], [-1.21, 1.05, 48.32], [-9.4, -1.22, 47.84], [-1.93, 0.46, 46.94], [-8.52, -0.49, 46.17], [-8.31, -2.57, 45.47], [-2.7, 8.88, 44.45], [-8.96, -3.1, 44.04], [-0.47, 1.67, 43.5], [-7.64, -2.02, 42.75], [-8.53, -0.49, 42.23], [-2.26, 9.21, 41.83], [-9.18, -1.02, 40.78], [-10.84, 6.65, 40.11], [-1.55, 0.76, 39.44], [-8.16, -2.42, 38.39], [-6.9, -1.39, 37.99], [-2.78, 8.81, 37.46], [-0.88, 1.32, 36.71], [-10.84, 6.64, 36.18], [-7.72, -2.08, 35.77], [-2.1, 9.37, 34.74], [-1.9, 7.28, 34.04], [-8.82, -0.73, 33.29], [-1.34, 0.96, 32.34], [-9.52, -1.3, 31.88], [-8.21, -2.51, 31.3], [-6.86, 7.68, 48.96], [-5.9, -0.57, 48.32], [-4.7, 0.41, 47.84], [-6.62, -1.17, 46.94], [-3.83, 1.14, 46.17], [-3.62, -0.94, 45.47], [-7.4, 7.25, 44.45], [-4.27, -1.47, 44.04], [-5.16, 0.05, 43.5], [-2.95, -0.39, 42.75], [-3.84, 1.13, 42.23], [-6.95, 7.59, 41.83], [-4.49, 0.61, 40.78], [-6.15, 8.27, 40.11], [-6.24, -0.86, 39.44], [-3.47, -0.8, 38.39], [-2.21, 0.24, 37.99], [-7.47, 7.18, 37.46], [-5.57, -0.3, 36.71], [-6.15, 8.26, 36.18], [-3.02, -0.46, 35.77], [-6.81, 7.73, 34.74], [-6.59, 5.62, 34.04], [-4.11, 0.9, 33.32], [-6.05, -0.68, 32.4], [-4.84, 0.31, 31.93], [-3.56, -0.88, 31.3]], "relaxed_positions_A": [[-5.63, 1.08, 7.04], [-7.51, -0.01, 8.59], [-7.51, 2.17, 10.14], [-5.63, 1.08, 13.25], [-7.51, 0.0, 14.8], [-7.51, 2.17, 16.36], [-5.63, 1.08, 19.44], [-7.51, 0.0, 20.99], [-7.51, 2.17, 22.55], [-5.62, 1.1, 25.65], [-7.49, 0.0, 27.19], [-7.52, 2.17, 28.74], [-7.51, 4.33, 7.04], [-9.39, 3.25, 8.59], [-9.39, 5.42, 10.14], [-7.51, 4.34, 13.25], [-9.39, 3.25, 14.8], [-9.39, 5.42, 16.36], [-7.51, 4.34, 19.44], [-9.39, 3.25, 20.99], [-9.39, 5.42, 22.55], [-7.48, 4.35, 25.64], [-9.37, 3.25, 27.15], [-9.4, 5.41, 28.72], [-1.88, 1.08, 7.04], [-3.76, -0.01, 8.59], [-3.76, 2.17, 10.14], [-1.88, 1.08, 13.25], [-3.75, 0.0, 14.8], [-3.75, 2.17, 16.36], [-1.88, 1.08, 19.44], [-3.75, 0.0, 20.99], [-3.75, 2.17, 22.55], [-1.88, 1.08, 25.61], [-3.74, 0.01, 27.21], [-3.72, 2.18, 28.76], [-3.76, 4.33, 7.04], [-5.64, 3.25, 8.59], [-5.63, 5.42, 10.14], [-3.75, 4.34, 13.25], [-5.63, 3.25, 14.8], [-5.63, 5.42, 16.36], [-3.75, 4.34, 19.44], [-5.63, 3.25, 20.99], [-5.63, 5.42, 22.55], [-3.76, 4.34, 25.63], [-5.62, 3.26, 27.22], [-5.61, 5.43, 28.77], [-5.63, 7.59, 7.04], [-7.51, 6.5, 8.59], [-5.63, -1.08, 10.14], [-5.63, 7.59, 13.25], [-7.51, 6.5, 14.8], [-5.63, -1.08, 16.36], [-5.63, 7.59, 19.44], [-7.51, 6.5, 20.99], [-5.63, -1.08, 22.55], [-5.63, 7.6, 25.65], [-7.49, 6.51, 27.21], [-5.63, -1.08, 28.77], [-7.51, -2.17, 7.04], [-1.88, 9.75, 8.59], [-9.39, -1.08, 10.14], [-7.51, -2.17, 13.25], [0.0, 0.0, 14.8], [-9.39, -1.08, 16.36], [-7.51, -2.17, 19.44], [0.0, 0.0, 20.99], [-9.39, -1.08, 22.55], [-7.48, -2.16, 25.63], [-11.25, 6.5, 27.13], [-9.38, -1.1, 28.71], [-9.39, 1.08, 7.04], [-1.88, 3.25, 8.59], [-1.88, 5.42, 10.14], [-9.39, 1.08, 13.25], [-1.88, 3.25, 14.8], [-1.88, 5.42, 16.36], [-9.39, 1.08, 19.44], [-1.88, 3.25, 20.99], [-1.88, 5.42, 22.55], [-9.36, 1.07, 25.61], [-1.87, 3.25, 27.15], [-1.85, 5.41, 28.71], [-1.88, 7.59, 7.04], [-3.76, 6.5, 8.59], [-3.76, 8.67, 10.14], [-1.88, 7.59, 13.25], [-3.75, 6.5, 14.8], [-3.75, 8.67, 16.36], [-1.88, 7.59, 19.44], [-3.75, 6.5, 20.99], [-3.75, 8.67, 22.55], [-1.87, 7.57, 25.6], [-3.75, 6.51, 27.19], [-3.71, 8.67, 28.73], [-7.18, 0.63, 48.97], [-8.09, 2.14, 48.33], [-6.89, 3.12, 47.84], [-8.81, 1.54, 46.94], [-6.02, 3.85, 46.18], [-5.81, 1.77, 45.48], [-7.71, 0.2, 44.45], [-6.46, 1.24, 44.04], [-7.35, 2.76, 43.51], [-5.14, 2.32, 42.76], [-6.03, 3.84, 42.23], [-7.27, 0.54, 41.83], [-6.68, 3.31, 40.78], [-6.46, 1.23, 40.11], [-8.44, 1.85, 39.44], [-5.66, 1.91, 38.39], [-4.4, 2.94, 37.99], [-7.79, 0.14, 37.46], [-7.76, 2.41, 36.71], [-6.46, 1.22, 36.18], [-5.21, 2.25, 35.78], [-7.12, 0.68, 34.75], [-6.9, -1.41, 34.06], [-6.32, 3.59, 33.33], [-8.23, 2.03, 32.38], [-7.02, 3.01, 31.93], [-5.71, 1.81, 31.31], [-2.48, 2.26, 48.97], [-3.4, 3.76, 48.33], [-2.2, 4.74, 47.84], [-4.12, 3.17, 46.94], [-1.33, 5.47, 46.18], [-1.12, 3.39, 45.48], [-3.02, 1.83, 44.45], [-1.77, 2.86, 44.04], [-2.66, 4.38, 43.51], [-9.84, 0.69, 42.76], [-1.33, 5.47, 42.23], [-2.57, 2.17, 41.83], [-1.99, 4.94, 40.78], [-1.77, 2.85, 40.11], [-3.74, 3.47, 39.44], [-0.97, 3.54, 38.39], [-9.09, 1.32, 37.99], [-3.09, 1.76, 37.46], [-3.07, 4.03, 36.71], [-1.77, 2.85, 36.19], [-9.91, 0.63, 35.78], [-2.41, 2.32, 34.74], [-2.2, 0.24, 34.06], [-1.64, 5.25, 33.33], [-3.55, 3.68, 32.38], [-2.34, 4.67, 31.93], [-1.06, 3.49, 31.32], [-9.37, 3.34, 48.97], [-10.28, 4.85, 48.33], [-9.08, 5.83, 47.84], [-1.62, 7.5, 46.94], [-8.21, 6.56, 46.18], [-8.0, 4.48, 45.48], [-9.9, 2.91, 44.45], [-8.65, 3.95, 44.04], [-9.54, 5.47, 43.51], [-7.33, 5.03, 42.76], [-8.22, 6.55, 42.23], [-9.46, 3.25, 41.83], [-8.87, 6.02, 40.78], [-8.65, 3.94, 40.11], [-10.63, 4.56, 39.44], [-7.85, 4.62, 38.39], [-6.59, 5.65, 37.99], [-9.98, 2.85, 37.46], [-9.96, 5.12, 36.71], [-8.65, 3.93, 36.19], [-7.4, 4.96, 35.78], [-9.3, 3.4, 34.74], [-9.09, 1.31, 34.06], [-8.51, 6.29, 33.32], [-10.42, 4.74, 32.36], [-9.21, 5.73, 31.91], [-7.89, 4.52, 31.31], [-4.67, 4.97, 48.97], [-5.59, 6.47, 48.33], [-4.39, 7.45, 47.84], [-6.31, 5.88, 46.94], [-3.52, 8.18, 46.18], [-3.31, 6.1, 45.48], [-5.21, 4.54, 44.45], [-3.96, 5.57, 44.04], [-4.85, 7.09, 43.51], [-2.64, 6.65, 42.76], [-3.52, 8.18, 42.23], [-4.76, 4.88, 41.83], [-4.18, 7.65, 40.78], [-3.96, 5.56, 40.11], [-5.93, 6.18, 39.44], [-3.16, 6.25, 38.39], [-1.89, 7.28, 37.99], [-5.28, 4.47, 37.46], [-5.26, 6.74, 36.71], [-3.96, 5.56, 36.18], [-2.71, 6.59, 35.77], [-4.61, 5.02, 34.75], [-4.39, 2.93, 34.06], [-3.82, 7.96, 33.34], [-5.75, 6.39, 32.4], [-4.54, 7.38, 31.95], [-3.26, 6.2, 31.32], [-2.17, 9.3, 48.97], [-1.21, 1.05, 48.33], [-9.4, -1.22, 47.84], [-1.93, 0.46, 46.94], [-8.53, -0.49, 46.18], [-8.31, -2.57, 45.48], [-2.7, 8.88, 44.45], [-8.96, -3.1, 44.04], [-0.47, 1.67, 43.51], [-7.64, -2.02, 42.76], [-8.53, -0.49, 42.23], [-2.26, 9.21, 41.83], [-9.18, -1.02, 40.78], [-10.84, 6.64, 40.11], [-1.55, 0.76, 39.44], [-8.16, -2.42, 38.39], [-6.9, -1.39, 37.99], [-2.78, 8.81, 37.46], [-0.88, 1.32, 36.71], [-10.84, 6.64, 36.19], [-7.72, -2.08, 35.78], [-2.1, 9.36, 34.74], [-1.89, 7.29, 34.06], [-8.83, -0.73, 33.31], [-1.35, 0.96, 32.36], [-9.52, -1.3, 31.9], [-8.22, -2.51, 31.32], [-6.86, 7.68, 48.97], [-5.9, -0.57, 48.33], [-4.7, 0.41, 47.84], [-6.62, -1.17, 46.94], [-3.83, 1.14, 46.18], [-3.62, -0.94, 45.48], [-7.4, 7.25, 44.45], [-4.27, -1.47, 44.04], [-5.16, 0.05, 43.51], [-2.95, -0.39, 42.76], [-3.84, 1.13, 42.23], [-6.95, 7.58, 41.83], [-4.49, 0.6, 40.78], [-6.15, 8.27, 40.11], [-6.25, -0.86, 39.44], [-3.47, -0.8, 38.39], [-2.21, 0.23, 37.99], [-7.47, 7.18, 37.46], [-5.57, -0.3, 36.71], [-6.15, 8.26, 36.18], [-3.02, -0.46, 35.77], [-6.81, 7.73, 34.75], [-6.59, 5.63, 34.06], [-4.13, 0.9, 33.34], [-6.05, -0.67, 32.4], [-4.84, 0.31, 31.95], [-3.56, -0.87, 31.31]], "largest_force_eV_per_A": 0.063}, "run_times": ["structure search with the learned potential PET-MAD and D3 (258 atoms): 746 s on 16 vCPUs (AMD EPYC).", "r²SCAN+rVV10 potentials and edges of a bulk crystal in our DFT code, 2 runs (3 to 9 atoms): 3 to 6 s each on 16 vCPUs (AMD EPYC).", "HSE06 band edges of a bulk crystal in our DFT code, 2 runs (3 to 9 atoms): 6 to 11 s each on 16 vCPUs (AMD EPYC, Intel Xeon).", "r²SCAN+rVV10 relaxation of a slab in our DFT code, 3 runs (96 to 258 atoms): 50 to 798 s each on 16 vCPUs (AMD EPYC, Intel Xeon).", "r²SCAN+rVV10 single point of a slab in our DFT code, 3 runs (96 to 258 atoms): 24 to 302 s each on 16 vCPUs (AMD EPYC, Intel Xeon)."]}